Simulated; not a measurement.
{"material": "C2/c Cu₆Sn₅(100) on P-4m2 AlInAs₂(100) [zincblende (110)]", "family": "metals on semiconductors and insulators", "design": {"substrate": "AlInAs2", "film": "Cu6Sn5", "fit": 1}, "method": "One abrupt interface between two stoichiometric slabs in vacuum, at 0 K, with the film strained to the substrate. Indices are on the axes of each space group's standard setting. Each crystal was relaxed beforehand in r²SCAN+rVV10 in VASP. The learned potential PET-MAD ranked its faces and endings, and with D3 chose the arrangement, and but for magnetic metals and some other magnets set the film's thinning and inner displacements and each slab's far face, which DFT holds as they are. r²SCAN+rVV10 in our DFT code (PAW, 480 eV, dipole correction) relaxed up to 6 Å on each side of the interface, and the same atoms of each slab alone, for up to three pairs of endings. The values are those of the pair with the highest work of separation less the cost of its two cuts, which is the potential's less what the bare slabs gain in DFT. Band edges are those of the unstrained bulk crystals in HSE06, plus any spin–orbit shift from r²SCAN in VASP, lined up by the atoms' potentials in each slab's middle, and followed to the interface along any field there.", "check_against_measurements": {"summary": "The barriers were compared with published measurements on 249 pairs, whatever face was measured and with a pair's two barriers related by its measured gap, and were 0.45 eV off for electrons and 0.53 for holes (root mean square), with the largest misses on wide gaps. Their differences between two substrates under one metal beat predicting none, though for electrons only narrowly without the gaps of over 5 eV, but those between two metals on one substrate didn't: they were 0.44 eV off against 0.38, though 70% of those measured at 0.2 eV or more had the right sign. The works were compared with those of 62 pairs, mostly from liquid drops on ceramics or glass and then raised by 28% (the median by which the solid metals' calculated surface energies exceed their liquids' measured surface tensions), and were 0.76 J/m² too high on average, most of all on nitrides, SiC and diamond, and their differences were worse than predicting none (1.04 against 0.54 J/m²). The dipole is unchecked. Where two metals' barriers were calculated to differ by 0.65 eV or more, the measured difference was typically a third of that, so a ranking of metals is the calculation's, and may not hold in real contacts. The 25 electron barriers that were calculated at 0.6 eV or less, with 1.5 eV or more for holes, were 0.5 eV too low on average. About a fifth of the library was added after this comparison: most of its magnets, ordered alloys and semimetals, every crystal of over 24 atoms, and those with Pr, Nd or a noble gas. Eleven electron barriers with those metals, seven of them Cr's, were then 0.77 eV off, or 0.43 without Cr on BN, which was 2.2 eV too low. Three more were stopped unfinished.", "properties": {"electron barrier": {"bar": "missed, with an error in a change of substrate of 0.63 eV, against a bar of 0.40 and 1.31 for predicting no change", "least_change_taken_as_resolved": "0.65 eV"}, "hole barrier": {"bar": "missed, with an error in a change of substrate of 0.80 eV, against a bar of 0.40 and 1.71 for predicting no change", "least_change_taken_as_resolved": "0.8 eV"}}, "failed": {"a barrier's change between two metals on one substrate": "an error of 0.44 eV, against a bar of 0.40 and 0.38 for predicting no change", "work of separation": "an error in a change of 1.04 J/m², against a bar of 0.45 and 0.54 for predicting no change"}}, "known_limit": "Against measurements of liquid metals on crystals with a gap, this method's works of separation did worse than predicting no change. They are those of ideal, clean faces, and can be many times the measured ones, above all on diamond, SiC and nitrides.", "warnings": ["Under this face, AlInAs₂'s ordered cell has planes with unlike shares of In and Al, where a random alloy's are alike. So its bare levels and the values belong to this ordering and ending, and needn't be the alloy's.", "AlInAs₂ is a small ordered cell, which stands for a crystal whose mixed atoms are usually disordered. Its gap and band edges may differ from a random one's by a few tenths of an eV.", "Nothing tests how far the two crystals would react in time, or whether this interface could be grown. Other faces, endings or oxygen contents can give very different values."], "substrate": {"formula": "AlInAs2", "space_group": "P-4m2", "lattice_lengths_A": [4.14, 4.14, 5.898], "face": "(100)", "cells_in_the_ending": 1, "outer_planes_before_relaxing": "AlAs, InAs at 2.1 Å", "on_the_relaxed_bare_face": "each element's outermost atom lies at a depth of 0.0 Å for As, 0.8 Å for Al and 2.2 Å for In", "hse06_gap_eV": 1.4, "r2scan_rvv10_gap_without_spin_orbit_coupling_eV": 1.22, "spin_orbit_coupling_included": true, "bare_ionisation_energy_eV": 5.44, "bare_electron_affinity_eV": 4.04}, "film": {"formula": "Cu6Sn5", "space_group": "C2/c", "lattice_lengths_A": [10.944, 7.237, 9.824], "face": "(100)", "cells_in_the_ending": 1, "outer_planes_before_relaxing": "Cu₂Sn₂, Cu₂Sn₂ at 1.1 Å, Cu₂Sn₂ at 2.2 Å", "on_the_relaxed_bare_face": "each element's outermost atom lies at a depth of 0.0 Å for Sn and 0.1 Å for Cu", "note": "The lattice lengths are the unstrained crystal's, and the bare levels the strained film's.", "bare_work_function_eV": 4.55}, "fit": "1 cell of Cu₆Sn₅(100) on 3 of AlInAs₂(100), with [010] along [011], in 73.3 Å² and 138 atoms; the film is strained by +3.5% and −0.5% in the plane and −1.1% along its normal", "values": {"electron_barrier_eV": 0.58, "hole_barrier_eV": 0.82, "work_of_separation_J_per_m2": 1.23, "shortest_distance_across_A": 2.36, "interface_dipole_eV": -0.07}, "standard_errors": {"work_of_separation_J_per_m2": 0.06, "shortest_distance_across_A": 0.04}, "definitions": {"electron_barrier_eV": "The substrate's conduction edge less the Fermi level.", "hole_barrier_eV": "The Fermi level less the substrate's valence edge.", "work_of_separation_J_per_m2": "The energy to part the interface into two relaxed slabs, with the film still strained.", "shortest_distance_across_A": "The shortest distance between an atom of the substrate and one of the film.", "interface_dipole_eV": "How far joining raises the film's levels against the substrate's, from where a common vacuum level puts them.", "standard_errors": "Rough allowances for tied endings, a field in a slab, charge in r²SCAN's bands or a semimetal's gap on the k-mesh. They aren't statistical, and leave out the method's own error."}, "search": ["the learned potential PET-MAD, with D3's dispersion, relaxed 96 placings of 6 pairs of endings, and has a work of separation of 1.30 J/m² for this one", "AlInAs₂ ends, before relaxing and in one cell of its face, in AlAs, InAs at 2.1 Å", "Cu₆Sn₅ ends, before relaxing and in one cell of its face, in Cu₂Sn₂, Cu₂Sn₂ at 1.1 Å, Cu₂Sn₂ at 2.2 Å", "AlInAs₂'s indices are on its ordered cell's axes, and its (100) is the (110) face of its parent zincblende"], "other_endings": ["in the same DFT with Cu₆Sn₅ ending in Cu₂Sn₂, Cu₂Sn₂ at 1.2 Å, Cu₄Sn₂ at 2.3 Å, which ranks 0.07 J/m² behind: electron barrier 0.64 eV, hole barrier 0.75 eV, dipole −0.06 eV and work of separation 1.16 J/m², with a bare work function of 4.63 eV for Cu₆Sn₅ and Cu–Al nearest across (its joined cell's furthest atom, of Al, moved 0.42 Å)", "in the same DFT with Cu₆Sn₅ ending in Cu₂Sn₂, Cu₄Sn₂ at 1.2 Å, Cu₂Sn₂ at 2.3 Å, which ranks 0.12 J/m² behind: electron barrier 0.57 eV, hole barrier 0.82 eV, dipole −0.07 eV and work of separation 1.12 J/m², with a bare work function of 4.55 eV for Cu₆Sn₅ and Cu–As nearest across (its joined cell's furthest atom, of Cu, moved 0.32 Å)", "another pair of endings ties with the first, in this ranking or in the potential's alone, so its values could have come first"], "bonding": "shortest distance across 2.36 Å (Cu–As, the film's atom first); contacts within 1.17 times their covalent radii and 0.7 Å of both atoms' shortest: Cu–As 4.1 per nm² at 2.36–2.45 Å, Cu–Al 1.4 per nm² at 2.44 Å, Sn–As 1.4 per nm² at 2.66 Å, Sn–Al 4.1 per nm² at 2.71–2.89 Å", "structure": {"cell_A": [[4.14, 5.898, 0.0], [-8.28, 5.898, 0.0], [0.0, 0.0, 53.76]], "symbols": "In As Al As In As Al As In As Al As In As Al As In As Al As In As Al As In As Al As In As Al As In As Al As In As Al As In As Al As In As Al As In As Al As In As Al As In As Al As In As Al As In As Al As In As Al As Sn Sn Cu Cu Cu Cu Cu Cu Sn Sn Cu Cu Sn Sn Cu Cu Sn Sn Sn Sn Cu Cu Sn Sn Cu Cu Cu Cu Cu Cu Sn Sn Cu Cu Sn Sn Cu Cu Sn Sn Sn Sn Cu Cu Sn Sn Cu Cu Cu Cu Cu Cu Sn Sn Cu Cu Sn Sn Cu Cu Sn Sn Sn Sn Cu Cu", "substrate_atoms": 72, "positions_from_the_learned_potential_A": [[-4.14, 5.46, 7.73], [-2.07, 9.97, 7.08], [-2.07, 8.85, 9.26], [-4.14, 7.5, 9.33], [-4.14, 5.88, 11.42], [-2.07, 10.16, 11.38], [-2.07, 8.85, 13.47], [-4.14, 7.5, 13.47], [-4.14, 5.9, 15.54], [-2.07, 10.2, 15.54], [-2.07, 8.85, 17.61], [-4.14, 7.5, 17.61], [-4.14, 5.9, 19.68], [-2.07, 10.2, 19.68], [-2.07, 8.85, 21.75], [-4.14, 7.5, 21.75], [-4.14, 5.9, 23.82], [-2.07, 10.2, 23.82], [-2.07, 8.83, 25.87], [-4.15, 7.5, 25.9], [-4.19, 5.94, 28.0], [-2.05, 10.15, 27.98], [-2.04, 8.67, 29.96], [-4.2, 7.46, 30.15], [-4.14, 11.36, 7.73], [2.07, 4.08, 7.08], [-6.21, 8.85, 9.26], [0.0, 1.6, 9.33], [-4.14, 11.78, 11.42], [2.07, 4.27, 11.38], [2.07, 2.95, 13.47], [0.0, 1.6, 13.47], [0.0, 0.0, 15.54], [2.07, 4.3, 15.54], [2.07, 2.95, 17.61], [0.0, 1.6, 17.61], [0.0, 0.0, 19.68], [2.07, 4.3, 19.68], [2.07, 2.95, 21.75], [0.0, 1.6, 21.75], [0.0, 0.0, 23.82], [2.07, 4.3, 23.82], [-6.2, 8.84, 25.87], [-0.0, 1.62, 25.87], [-4.13, 11.71, 27.84], [2.06, 4.31, 27.93], [2.13, 3.11, 30.06], [0.08, 1.67, 29.82], [-0.0, 5.46, 7.73], [-2.07, 4.08, 7.08], [-2.07, 2.95, 9.26], [0.0, 7.5, 9.33], [0.0, 5.88, 11.42], [-2.07, 4.27, 11.38], [-2.07, 2.95, 13.47], [0.0, 7.5, 13.47], [-0.0, 5.9, 15.54], [-2.07, 4.3, 15.54], [-2.07, 2.95, 17.61], [0.0, 7.5, 17.61], [-0.0, 5.9, 19.68], [-2.07, 4.3, 19.68], [-2.07, 2.95, 21.75], [0.0, 7.5, 21.75], [-0.0, 5.9, 23.82], [-2.07, 4.3, 23.82], [-2.09, 2.94, 25.85], [-0.01, 7.48, 25.93], [0.0, 5.9, 28.04], [-2.1, 4.34, 27.87], [-2.18, 2.96, 29.87], [0.04, 7.38, 30.22], [1.25, 2.58, 46.67], [-4.01, 3.96, 46.68], [-5.35, 6.22, 46.33], [-1.32, 3.11, 46.33], [-1.66, 8.13, 45.41], [2.28, 4.86, 45.41], [0.86, 7.65, 45.4], [-4.71, 8.52, 45.4], [-0.48, 5.45, 45.59], [-3.12, 10.54, 45.58], [-2.47, 3.91, 44.33], [-6.48, 7.04, 44.32], [-0.82, 1.31, 44.48], [-3.5, 6.34, 44.47], [-3.03, 8.87, 43.41], [1.11, 5.92, 43.42], [-0.31, 8.39, 43.13], [-5.82, 9.39, 43.14], [-6.15, 5.27, 42.46], [-0.7, 4.18, 42.45], [-3.48, 4.81, 42.2], [0.61, 1.8, 42.21], [2.64, 6.25, 41.28], [-2.83, 7.3, 41.28], [-3.99, 9.76, 41.23], [-0.06, 6.54, 41.24], [-4.63, 5.58, 40.15], [-0.49, 2.63, 40.15], [-1.88, 5.08, 40.15], [-7.38, 6.08, 40.15], [-3.37, 2.94, 40.15], [-5.88, 8.22, 40.14], [-1.12, 7.3, 39.06], [3.22, 4.62, 39.06], [0.52, 4.92, 39.02], [-2.3, 9.76, 39.01], [-5.78, 6.42, 38.08], [-1.66, 3.44, 38.08], [-3.12, 5.86, 37.86], [-0.24, 1.1, 37.87], [-4.76, 8.74, 37.08], [0.65, 7.6, 37.08], [-2.1, 8.18, 36.87], [2.06, 5.27, 36.87], [-0.14, 3.82, 35.93], [-5.57, 4.84, 35.98], [-6.73, 7.32, 35.95], [-2.83, 4.07, 35.92], [-3.19, 9.04, 34.79], [0.93, 6.05, 34.71], [-0.54, 8.49, 34.77], [2.27, 3.68, 34.84], [-1.91, 6.31, 34.74], [3.79, 5.79, 34.89], [-3.92, 4.83, 33.81], [0.48, 2.19, 33.84], [-2.27, 2.46, 33.71], [-5.07, 7.36, 33.77], [-4.42, 9.86, 32.8], [-0.19, 6.74, 32.57], [-1.73, 9.4, 32.53], [1.33, 4.52, 32.43], [-7.47, 6.18, 31.98], [-2.18, 5.07, 31.79], [-4.77, 5.78, 31.69], [-0.62, 2.92, 31.78]], "relaxed_positions_A": [[-4.14, 5.46, 7.73], [-2.07, 9.97, 7.08], [-2.07, 8.85, 9.26], [-4.14, 7.5, 9.33], [-4.14, 5.88, 11.42], [-2.07, 10.16, 11.38], [-2.07, 8.85, 13.47], [-4.14, 7.5, 13.47], [-4.14, 5.9, 15.54], [-2.07, 10.2, 15.54], [-2.07, 8.85, 17.61], [-4.14, 7.5, 17.61], [-4.14, 5.9, 19.68], [-2.07, 10.2, 19.68], [-2.07, 8.85, 21.75], [-4.14, 7.5, 21.75], [-4.14, 5.9, 23.82], [-2.07, 10.2, 23.82], [-2.06, 8.83, 25.88], [-4.14, 7.48, 25.89], [-4.18, 5.93, 28.01], [-2.05, 10.14, 27.98], [-2.01, 8.66, 29.97], [-4.18, 7.45, 30.15], [-4.14, 11.36, 7.73], [2.07, 4.08, 7.08], [-6.21, 8.85, 9.26], [0.0, 1.6, 9.33], [-4.14, 11.78, 11.42], [2.07, 4.27, 11.38], [2.07, 2.95, 13.47], [0.0, 1.6, 13.47], [0.0, 0.0, 15.54], [2.07, 4.3, 15.54], [2.07, 2.95, 17.61], [0.0, 1.6, 17.61], [0.0, 0.0, 19.68], [2.07, 4.3, 19.68], [2.07, 2.95, 21.75], [0.0, 1.6, 21.75], [0.0, 0.0, 23.82], [2.07, 4.3, 23.82], [-6.19, 8.83, 25.87], [0.01, 1.61, 25.88], [-4.13, 11.72, 27.87], [2.06, 4.3, 27.92], [2.14, 3.1, 30.07], [0.09, 1.67, 29.85], [-0.0, 5.46, 7.73], [-2.07, 4.08, 7.08], [-2.07, 2.95, 9.26], [0.0, 7.5, 9.33], [0.0, 5.88, 11.42], [-2.07, 4.27, 11.38], [-2.07, 2.95, 13.47], [0.0, 7.5, 13.47], [0.0, 5.9, 15.54], [-2.07, 4.3, 15.54], [-2.07, 2.95, 17.61], [0.0, 7.5, 17.61], [0.0, 5.9, 19.68], [-2.07, 4.3, 19.68], [-2.07, 2.95, 21.75], [0.0, 7.5, 21.75], [0.0, 5.9, 23.82], [-2.07, 4.3, 23.82], [-2.08, 2.94, 25.86], [0.0, 7.47, 25.93], [0.02, 5.91, 28.05], [-2.08, 4.34, 27.87], [-2.16, 2.98, 29.89], [0.07, 7.38, 30.23], [1.23, 2.58, 46.68], [-4.03, 3.96, 46.69], [-5.37, 6.23, 46.34], [-1.34, 3.12, 46.34], [-1.68, 8.13, 45.43], [2.26, 4.86, 45.42], [0.84, 7.66, 45.41], [-4.73, 8.52, 45.41], [-0.5, 5.46, 45.6], [-3.14, 10.55, 45.59], [-2.49, 3.92, 44.34], [-6.5, 7.04, 44.33], [-0.84, 1.32, 44.49], [-3.52, 6.34, 44.48], [-3.05, 8.88, 43.42], [1.09, 5.92, 43.43], [-0.33, 8.4, 43.14], [-5.84, 9.4, 43.15], [-6.17, 5.28, 42.47], [-0.72, 4.19, 42.46], [-3.5, 4.82, 42.21], [0.59, 1.8, 42.22], [2.62, 6.25, 41.29], [-2.85, 7.31, 41.29], [-4.01, 9.77, 41.25], [-0.08, 6.55, 41.25], [-4.65, 5.59, 40.16], [-0.51, 2.64, 40.16], [-1.9, 5.09, 40.16], [-7.4, 6.09, 40.16], [-3.39, 2.95, 40.16], [-5.9, 8.23, 40.16], [-1.14, 7.31, 39.07], [3.2, 4.63, 39.07], [0.5, 4.92, 39.03], [-2.32, 9.76, 39.02], [-5.8, 6.43, 38.09], [-1.68, 3.45, 38.09], [-3.14, 5.87, 37.87], [-0.26, 1.11, 37.88], [-4.78, 8.74, 37.09], [0.63, 7.61, 37.09], [-2.12, 8.19, 36.88], [2.04, 5.27, 36.88], [-0.17, 3.83, 35.94], [-5.59, 4.83, 35.99], [-6.73, 7.33, 35.97], [-2.84, 4.07, 35.94], [-3.17, 9.02, 34.81], [0.92, 6.04, 34.74], [-0.53, 8.48, 34.78], [2.22, 3.71, 34.87], [-1.93, 6.31, 34.76], [3.77, 5.83, 34.94], [-3.93, 4.84, 33.84], [0.47, 2.19, 33.86], [-2.26, 2.45, 33.74], [-5.07, 7.39, 33.8], [-4.43, 9.9, 32.89], [-0.17, 6.76, 32.59], [-1.76, 9.43, 32.55], [1.34, 4.52, 32.41], [-7.46, 6.19, 32.0], [-2.19, 5.14, 31.8], [-4.78, 5.8, 31.73], [-0.65, 2.96, 31.81]], "largest_force_eV_per_A": 0.015}, "run_times": ["structure search with the learned potential PET-MAD and D3 (138 atoms): 409 s on 16 vCPUs (AMD EPYC).", "r²SCAN+rVV10 potentials and edges of a bulk crystal in our DFT code (4 atoms): 4 s on 16 vCPUs (AMD EPYC).", "HSE06 band edges of a bulk crystal in our DFT code (4 atoms): 7 s on 16 vCPUs (AMD EPYC).", "r²SCAN+rVV10 relaxation of a slab in our DFT code, 7 runs (66 to 138 atoms): 76 to 687 s each on 16 vCPUs (AMD EPYC, Intel Xeon).", "r²SCAN+rVV10 single point of a slab in our DFT code, 3 runs (138 atoms): 366 to 626 s each on 60 vCPUs (AMD EPYC, Intel Xeon).", "r²SCAN+rVV10 single point of a slab in our DFT code, 4 runs (66 to 72 atoms): 150 to 220 s each on 16 vCPUs (Intel Xeon)."]}